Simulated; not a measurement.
{"material": "amorphous Si₅₈Y₃₅Al₇ oxynitride with 30% N", "family": "silicate, aluminate and oxynitride glasses", "design": {"Al": 7, "Mg": 0, "Sr": 0, "La": 0, "Y": 35, "Sc": 0, "Ta": 0, "Ti": 0, "nitrogen": 30}, "nominal_atomic_percent": {"Si": 22.69, "Y": 13.69, "Al": 2.74, "O": 42.62, "N": 18.27}, "method": "One small cell of this glass, which a learned potential quenched from the melt. r²SCAN in the DFT code relaxed the atoms without spin, in a cell whose volume the potential had set, and HSE06 was run on the result. A gap lies between a cell's highest filled and lowest empty levels at Γ, so tail and defect states count. The formation energy is from the elements' crystals and O₂ and N₂ molecules, with no correction. The quench is many orders of magnitude faster than any real melt's, and the glass has no hydrogen or pores, so a deposited film may be denser or lighter. This composition may crystallise, unmix or lose nitrogen when it is really melted.", "check_against_measurements": "None of these values has been checked against measurements.", "atoms_in_the_cell": {"Al": 3, "N": 14, "O": 34, "Si": 17, "Y": 11}, "shows_crystalline_order": false, "formation_energy_ev_per_atom": -2.686, "r2scan_gap_ev": 3.797, "hse06_gap_ev": 4.695, "relaxation": {"converged": true, "steps": 8, "energy_change_ev": -0.121, "largest_force_left_ev_per_angstrom": 0.049}, "structure_from_the_learned_potential": {"cubic_cell_side_angstrom": 10.045, "positions_angstrom": {"Al": [[9.741, 4.702, 6.483], [7.111, 3.549, 9.412], [2.305, 9.254, 9.227]], "N": [[6.318, 1.109, 4.946], [8.713, 5.85, 5.413], [1.092, 2.619, 3.757], [4.875, 4.288, 6.084], [0.622, 5.398, 3.683], [3.575, 6.589, 1.256], [0.787, 7.341, 1.92], [2.348, 7.535, 4.719], [4.016, 8.862, 2.868], [4.833, 8.773, 5.555], [7.626, 8.614, 5.587], [7.373, 9.731, 2.981], [8.402, 8.287, 0.906], [8.157, 5.961, 2.529]], "O": [[6.238, 4.643, 8.336], [2.365, 9.095, 7.482], [3.427, 0.738, 4.651], [9.345, 9.98, 9.105], [3.773, 2.32, 9.271], [6.409, 8.967, 7.944], [9.88, 8.063, 4.239], [6.417, 0.308, 0.743], [7.016, 2.063, 8.433], [4.583, 1.323, 6.872], [4.814, 6.386, 4.069], [9.284, 6.127, 10.02], [5.661, 4.004, 3.503], [1.43, 5.061, 0.491], [9.1, 1.707, 2.126], [3.705, 5.788, 7.916], [1.422, 4.347, 5.962], [3.92, 1.504, 2.167], [5.891, 7.822, 1.343], [8.803, 3.281, 6.735], [1.263, 1.513, 6.874], [3.911, 9.107, 0.027], [9.067, 0.918, 4.698], [1.604, 0.057, 3.013], [9.915, 7.94, 6.792], [0.283, 5.494, 7.952], [6.366, 3.57, 0.939], [8.87, 3.725, 9.557], [1.676, 7.569, 9.503], [6.047, 6.674, 6.82], [1.645, 0.553, 0.143], [1.144, 3.306, 8.987], [8.536, 3.544, 3.927], [3.13, 4.368, 3.943]], "Si": [[4.605, 4.747, 4.493], [3.198, 0.329, 3.037], [7.034, 9.048, 1.544], [8.96, 7.53, 5.51], [6.175, 8.249, 6.488], [1.567, 4.109, 4.303], [1.073, 7.079, 3.635], [4.247, 8.121, 1.315], [0.153, 4.736, 9.437], [3.984, 7.844, 4.304], [9.125, 6.846, 1.449], [7.605, 0.01, 4.557], [9.533, 2.211, 3.611], [4.824, 0.471, 5.509], [5.168, 5.398, 7.354], [8.927, 5.185, 3.814], [1.96, 6.606, 0.805]], "Y": [[1.297, 9.955, 5.502], [8.525, 8.171, 8.656], [2.376, 2.558, 0.764], [1.988, 6.955, 7.225], [5.297, 0.703, 8.964], [2.831, 2.908, 7.381], [10.012, 9.883, 1.413], [6.293, 1.908, 2.43], [6.701, 2.883, 6.376], [5.915, 5.515, 1.905], [9.612, 1.86, 8.257]]}}, "structure_relaxed_by_dft": {"cubic_cell_side_angstrom": 10.045, "positions_angstrom": {"Al": [[9.753, 4.713, 6.521], [7.125, 3.548, 9.395], [2.295, 9.273, 9.205]], "N": [[6.299, 1.094, 4.979], [8.704, 5.828, 5.441], [1.057, 2.58, 3.992], [4.911, 4.289, 6.083], [0.607, 5.361, 3.689], [3.556, 6.588, 1.241], [0.764, 7.332, 1.928], [2.352, 7.511, 4.699], [4.032, 8.852, 2.853], [4.818, 8.761, 5.561], [7.609, 8.582, 5.537], [7.285, 9.783, 2.958], [8.399, 8.297, 0.933], [8.145, 5.953, 2.553]], "O": [[6.261, 4.681, 8.358], [2.367, 9.082, 7.466], [3.423, 0.725, 4.627], [9.366, 9.948, 9.125], [3.843, 2.371, 9.241], [6.434, 8.99, 7.901], [9.873, 8.024, 4.23], [6.455, 0.31, 0.688], [7.009, 2.08, 8.395], [4.506, 1.295, 6.875], [4.828, 6.383, 4.074], [9.227, 6.115, 10.043], [5.625, 4.004, 3.472], [1.404, 5.078, 0.502], [9.173, 1.726, 2.156], [3.712, 5.766, 7.907], [1.456, 4.444, 6.02], [3.918, 1.488, 2.143], [5.882, 7.817, 1.295], [8.868, 3.259, 6.754], [1.297, 1.522, 6.911], [3.895, 9.133, 0.028], [9.023, 0.896, 4.699], [1.615, 0.068, 2.964], [9.895, 7.942, 6.789], [0.254, 5.52, 7.987], [6.381, 3.568, 0.927], [8.888, 3.7, 9.574], [1.655, 7.599, 9.511], [6.048, 6.679, 6.824], [1.636, 0.605, 0.085], [1.175, 3.333, 8.976], [8.496, 3.525, 3.946], [3.118, 4.35, 3.977]], "Si": [[4.598, 4.747, 4.496], [3.207, 0.31, 3.012], [7.012, 9.05, 1.524], [8.956, 7.518, 5.507], [6.179, 8.24, 6.468], [1.558, 4.11, 4.374], [1.069, 7.048, 3.635], [4.239, 8.116, 1.292], [0.142, 4.739, 9.452], [3.98, 7.835, 4.292], [9.104, 6.849, 1.469], [7.567, 10.031, 4.544], [9.529, 2.209, 3.661], [4.799, 0.458, 5.518], [5.182, 5.399, 7.363], [8.909, 5.16, 3.832], [1.937, 6.624, 0.804]], "Y": [[1.298, 10.037, 5.48], [8.549, 8.142, 8.677], [2.436, 2.568, 0.692], [1.983, 6.944, 7.221], [5.319, 0.682, 8.916], [2.859, 2.962, 7.352], [10.024, 9.889, 1.398], [6.264, 1.877, 2.409], [6.783, 2.911, 6.319], [5.947, 5.502, 1.907], [9.672, 1.865, 8.298]]}}, "run_times": ["a learned potential's quench at 7 K/ps in LAMMPS, 4 melts to a run, 4 runs (399 to 401 atoms): 5,465 to 5,911 s each on 4 vCPUs (AMD EPYC).", "a learned potential's quench of 6 small cells in LAMMPS (82 atoms): 222 s on 4 vCPUs (AMD EPYC).", "r²SCAN relaxation, 6 runs (79 to 82 atoms): 23 to 107 s each on 16 vCPUs (AMD EPYC, Intel Xeon).", "r²SCAN single point, 6 runs (79 to 82 atoms): 6 to 11 s each on 16 vCPUs (AMD EPYC).", "HSE06 single point, 6 runs (79 to 82 atoms): 14 to 26 s each on 16 vCPUs (AMD EPYC, Intel Xeon)."]}